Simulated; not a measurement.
{"film": "amorphous In–Ga–Zn oxide (In:Ga:Zn = 1:3:6)", "defect": "an added H₂ molecule", "series": "H₂ molecules in amorphous In–Ga–Zn oxide (In:Ga:Zn = 1:3:6), from site to site", "method": "Plane-wave PAW DFT in our DFT code, at the one k-point (¼, ¼, ¼) and at the film's own fixed lattice. r²SCAN found the structures, with the middle of a smooth cutoff at 330 eV in the searches and then at 540 eV. HSE06, DD-PBE0 and HISS are single points at those structures, at 510 eV. DD-PBE0 has 1/ε∞ = 0.288 of exact exchange, by the film's calculated ε∞, and HISS is a double range-separated hybrid. An even number of electrons was relaxed without spin, and then tested for a lower magnetic state in r²SCAN, but in the hybrids only at saddles with a narrow gap. \"HSE06, relaxed\" is no single point, but has each structure converged again in HSE06. At each charge DFT relaxed starting structures about the site, and for a full shell that stayed there a learned potential proposed more. The lowest form at the site was taken, which needn't be the lowest in the cell. Where hops were searched, it then settled, step by step, into any lower minimum that it reaches with its electrons kept, either over less than 0.2 eV or, if that minimum is no hop away, by a way no higher than its lowest hop. Values are for the settled form unless they say otherwise. Only intact H₂ was searched, and a split pair may lie lower. Its turning is treated as a harmonic vibration, which is crude in a wide void. A hop moves an O or H by over 1.5 Å to another site, or changes what an H is bonded to. It keeps any trapped electrons at every minimum and saddle on its way, and in r²SCAN has a barrier back of at least 0.15 eV. Its barrier is r²SCAN's highest saddle over the start, with no zero-point energy or correction for images. Where it has several, those within 0.1 eV of that one were tested too, and some lower ones, as where its prefactor is large. Its rate adds the waiting time over any of them that lengthens the wait by a quarter or more in some method. An untested one may still be the slowest. A rate is along that one way, and counts no time in any minimum but the start. A hop's end may fall further. A single hop may be undone, so these aren't the activation energies of diffusion. Climbing-image nudged elastic bands (NEBs) ran towards the likeliest neighbouring minima. A saddle was sought at each hump, and any that converged was relaxed down both sides, until saddles, or NEBs with no hump, joined the two ends, or a few rounds had run. The lowest hops found are given, with each sort of end in turn. Rates are from harmonic transition-state theory with quantum modes and no thermal expansion, times Skodje and Truhlar's tunnelling factor for a parabolic barrier. A prefactor is one saddle's rate divided by exp(−barrier/kT), so it includes the zero-point energy, which the barrier leaves out. Every method's rate has r²SCAN's prefactor, in which any other mode within 15 cm⁻¹ of zero counts as 15. The modes are the whole cell's, at the lower cutoff. Structures and charges are r²SCAN's. In, Ga and Zn count as bonded to O within 2.65, 2.35 and 2.5 Å, and to H within 2.45, 2.2 and 2.25. A bond to O is broken or made if it passes that by 0.15 Å on both sides. Coordinates are in Å from the O, the vacant site, the H or the middle of two H.", "film's_making": "The film is modelled by 8 cubic, periodic and stoichiometric cells of 154 atoms, with no surface and no hydrogen of their own. A learned potential cooled each from a melt, at 10 K/ps from 1,900 to 700 K, at no pressure. r²SCAN relaxed the cells to zero pressure, though a cube keeps a shear stress of about 1 GPa, and aged them: it put a vacancy (neutral, and +2) or a proton at each O, or a hydride beside each metal atom, relaxed, undid that and relaxed again, and kept any form that was over 0.04 eV lower with no O–O or metal–metal bond. A wider search can still find lower ones. A sputtered or ALD film isn't made so, and its structure may differ.", "known_errors": "At 34 sites r²SCAN's search was repeated with twice the effort and another seed. Of their 50 lowest barriers, 37 stayed within 0.05 eV. The rest moved by a median of 24%, and three several-fold, mostly as the defect began in another form. At the full cutoff and with opposite finite differences, 12 hops' r²SCAN prefactors moved by 0.08 of a decade (root mean square; 20%), but the harmonic approximation itself wasn't tested. Converged again in cells eight times as large, in r²SCAN at the lower cutoff, 61 barriers moved by 0.10 eV (root mean square; 12% of their mean), and most where the defect rearranges the film widely. Nine more had saddles whose filled level lay over r²SCAN's conduction edge or within 0.3 eV of it, and at least four of those ionised. Even with their electrons kept at the defect, the nine fell by 25% on average (17% in HSE06 at those structures), and two by over 75%. At the same structures, 31 r²SCAN barriers differed in VASP by 0.05 eV (root mean square; 6%). Against the RPA at the same structures, 36 barriers of defects with H were on average 12% lower in r²SCAN, and 7 to 8% in HSE06 and DD-PBE0, while HISS's scattered by 12%. For 24 of bare vacancies, the root mean square difference was 5% in HSE06 and DD-PBE0, 10% in r²SCAN and 14% in HISS.", "lab_check": "We found no measured barrier or rate that is known to be this defect's, so these values are unchecked. Models of films' anneals and transistors' drift that were built on like calculations have missed their tests against measurements.", "cell": {"atoms": "In7 Ga21 Zn42 O84", "side_Å": 12.43, "film's_density_g/cm³": 5.44}, "site": "cell 6, site 107, an O that was chosen beside its cell's widest void", "charges": [{"charge": "0", "start": {"hydrogen_is": "H₂", "hydrogen": [{"nearest_O_Å": 2.393, "other_H_Å": 0.75, "Bader_charge_e": -0.03}, {"nearest_O_Å": 2.255, "other_H_Å": 0.75, "Bader_charge_e": 0.01}]}, "search": "33 relaxations at neighbouring places, 31 NEBs and 33 saddles", "ionising": "It can give electrons to the conduction band, as it becomes two hydroxyls. In r²SCAN the lowest such way found has its top 2.15 eV over the start. That is only an upper bound, and has no rate, since the band lies well over its true edge at this k-point.", "hops": [{"hop": "from H₂ to one H on metal and a hydroxyl", "saddles_on_the_way": 1, "H_moves_Å": [0.89, 1.62], "film's_change": {"furthest_move": "Zn by 0.50 Å", "bonds_broken": "1 Zn–O"}, "saddle": {"its_unstable_mode_moves_most": "H", "hydrogen": [{"nearest_O_Å": 2.257, "its_metals": "Zn at 1.78 Å (3 O)", "other_H_Å": 0.919, "Bader_charge_e": -0.35}, {"nearest_O_Å": 1.34, "next_O_Å": 2.74, "between_those_O_Å": 2.72, "nearest_O's_metals": "Ga at 1.92 Å (5 O), In at 2.06 Å (6 O), Zn at 2.08 Å (5 O)", "its_metals": "Zn at 2.00 Å (3 O)", "other_H_Å": 0.919, "Bader_charge_e": 0.36}], "atoms_within_3.5_Å_of_the_moving_H_xyz": "H 0.00 0.00 0.00; H -0.53 0.71 -0.24; O 0.71 -1.09 0.34; Zn -1.69 -0.40 -0.99; O -1.85 -2.00 0.22; Ga -0.06 -2.80 -0.06; Zn 0.77 -1.56 2.36; In 2.68 -1.42 -0.15; O 0.99 1.02 -2.74; Zn -2.62 -0.73 1.56; O -3.24 0.35 0.01; O -1.57 -0.30 -2.85; O -1.18 -1.10 2.88; Zn 2.12 1.30 2.40; O 3.26 0.69 0.91; O 0.89 2.72 2.02", "imaginary_wavenumber_cm⁻¹": 616}, "end": {"hydrogen_is": "one H on metal and a hydroxyl", "hydrogen": [{"nearest_O_Å": 2.374, "its_metals": "Zn at 1.62 Å (3 O)", "other_H_Å": 1.366, "Bader_charge_e": -0.44}, {"nearest_O_Å": 1.013, "next_O_Å": 2.69, "between_those_O_Å": 2.72, "nearest_O's_metals": "Ga at 1.97 Å (5 O), In at 2.08 Å (6 O), Zn at 2.12 Å (5 O)", "other_H_Å": 1.366, "Bader_charge_e": 0.57}]}, "end_over_the_start_eV": {"r²SCAN": 0.06, "HSE06": 0.03, "DD-PBE0": 0.02, "HISS": 0.03, "HSE06, relaxed": 0.03}, "barrier_eV": {"r²SCAN": 0.25, "HSE06": 0.25, "DD-PBE0": 0.26, "HISS": 0.29, "HSE06, relaxed": 0.25}, "barrier's_range_across_methods": {"eV": 0.03, "percent_of_their_mean": 13}, "zero-point_change_eV": 0.01, "rates": {"100 °C": {"prefactor_THz": 1.5, "log10_of_the_rate_per_second": {"r²SCAN": 8.7, "HSE06": 8.8, "DD-PBE0": 8.7, "HISS": 8.3, "HSE06, relaxed": 8.8}, "range_in_decades": 0.5, "H's_rate_over_D's": 2.2}, "250 °C": {"prefactor_THz": 1.0, "log10_of_the_rate_per_second": {"r²SCAN": 9.6, "HSE06": 9.6, "DD-PBE0": 9.5, "HISS": 9.2, "HSE06, relaxed": 9.6}, "range_in_decades": 0.3, "H's_rate_over_D's": 2.0}, "400 °C": {"prefactor_THz": 0.75, "log10_of_the_rate_per_second": {"r²SCAN": 10.0, "HSE06": 10.0, "DD-PBE0": 10.0, "HISS": 9.7, "HSE06, relaxed": 10.0}, "range_in_decades": 0.3, "H's_rate_over_D's": 1.9}}}, {"hop": "from H₂ to one H on metal and a hydroxyl", "saddles_on_the_way": 1, "H_moves_Å": [0.78, 1.27], "film's_change": {"furthest_move": "Zn by 0.39 Å"}, "saddle": {"its_unstable_mode_moves_most": "H", "hydrogen": [{"nearest_O_Å": 2.241, "its_metals": "Zn at 1.79 Å (4 O)", "other_H_Å": 0.995, "Bader_charge_e": -0.4}, {"nearest_O_Å": 1.255, "next_O_Å": 2.51, "between_those_O_Å": 2.79, "nearest_O's_metals": "Ga at 1.89 Å (4 O), Ga at 1.92 Å (4 O), Zn at 2.31 Å (4 O)", "other_H_Å": 0.995, "Bader_charge_e": 0.41}], "atoms_within_3.5_Å_of_the_moving_H_xyz": "H 0.00 0.00 0.00; H -0.60 0.13 0.79; O 0.65 0.02 -1.08; Zn -1.60 -1.35 0.78; Zn -1.47 0.42 -1.92; O -1.83 -1.28 -1.16; Ga 1.95 1.38 -0.91; Zn -0.94 2.38 0.21; O 0.98 2.56 0.06; O 0.20 -2.12 1.75; Ga 1.27 -1.57 -1.95; O -2.46 1.63 -0.74; O 2.45 -2.14 -0.70", "imaginary_wavenumber_cm⁻¹": 825}, "end": {"hydrogen_is": "one H on metal and a hydroxyl", "hydrogen": [{"nearest_O_Å": 2.53, "its_metals": "Zn at 1.68 Å (4 O), Zn at 2.06 Å (4 O)", "other_H_Å": 1.594, "Bader_charge_e": -0.46}, {"nearest_O_Å": 0.992, "next_O_Å": 2.54, "between_those_O_Å": 2.86, "nearest_O's_metals": "Ga at 1.92 Å (4 O), Ga at 1.95 Å (4 O)", "other_H_Å": 1.594, "Bader_charge_e": 0.59}]}, "end_over_the_start_eV": {"r²SCAN": 0.25, "HSE06": 0.22, "DD-PBE0": 0.23, "HISS": 0.27, "HSE06, relaxed": 0.22}, "barrier_eV": {"r²SCAN": 0.45, "HSE06": 0.47, "DD-PBE0": 0.49, "HISS": 0.57, "HSE06, relaxed": 0.47}, "barrier's_range_across_methods": {"eV": 0.12, "percent_of_their_mean": 24}, "zero-point_change_eV": -0.02, "rates": {"100 °C": {"prefactor_THz": 4.6, "log10_of_the_rate_per_second": {"r²SCAN": 6.6, "HSE06": 6.3, "DD-PBE0": 6.0, "HISS": 5.0, "HSE06, relaxed": 6.3}, "range_in_decades": 1.6, "H's_rate_over_D's": 2.8}, "250 °C": {"prefactor_THz": 2.2, "log10_of_the_rate_per_second": {"r²SCAN": 8.0, "HSE06": 7.8, "DD-PBE0": 7.6, "HISS": 6.9, "HSE06, relaxed": 7.8}, "range_in_decades": 1.1, "H's_rate_over_D's": 2.4}, "400 °C": {"prefactor_THz": 1.4, "log10_of_the_rate_per_second": {"r²SCAN": 8.8, "HSE06": 8.6, "DD-PBE0": 8.5, "HISS": 7.9, "HSE06, relaxed": 8.6}, "range_in_decades": 0.9, "H's_rate_over_D's": 2.1}}}, {"hop": "H₂ moves to another place", "saddles_on_the_way": 1, "H_moves_Å": [5.71, 5.11], "film's_change": {"furthest_move": "O by 0.26 Å"}, "saddle": {"its_unstable_mode_moves_most": "H", "hydrogen": [{"nearest_O_Å": 2.07, "other_H_Å": 0.745, "Bader_charge_e": -0.01}, {"nearest_O_Å": 1.934, "its_metals": "Zn at 2.24 Å (5 O), In at 2.40 Å (5 O)", "other_H_Å": 0.745, "Bader_charge_e": -0.03}], "atoms_within_3.5_Å_of_the_moving_H_xyz": "H 0.00 0.00 0.00; H -0.37 -0.41 -0.50; O 0.48 1.93 -0.57; O -0.41 0.30 2.22; Zn 0.04 1.99 1.36; Zn 2.29 1.09 0.11; Zn 0.96 -2.09 -1.13; In -1.17 -2.07 1.05; O 0.93 -2.23 0.97; O -1.05 -2.11 -1.12; Ga -1.38 1.89 -1.22; O -2.57 0.47 -1.45; O 2.86 -0.59 -0.72; In 1.14 -1.10 2.74; Ga -2.07 -1.14 -2.29; O 2.84 -0.10 1.82", "imaginary_wavenumber_cm⁻¹": 171}, "end": {"hydrogen_is": "H₂", "hydrogen": [{"nearest_O_Å": 2.227, "other_H_Å": 0.746, "Bader_charge_e": -0.05}, {"nearest_O_Å": 2.184, "other_H_Å": 0.746, "Bader_charge_e": 0.03}]}, "end_over_the_start_eV": {"r²SCAN": 0.38, "HSE06": 0.4, "DD-PBE0": 0.4, "HISS": 0.43, "HSE06, relaxed": 0.4}, "barrier_eV": {"r²SCAN": 1.08, "HSE06": 1.11, "DD-PBE0": 1.12, "HISS": 1.17, "HSE06, relaxed": 1.1}, "barrier's_range_across_methods": {"eV": 0.09, "percent_of_their_mean": 8}, "zero-point_change_eV": 0.02, "rates": {"100 °C": {"prefactor_THz": 5.5, "log10_of_the_rate_per_second": {"r²SCAN": -1.8, "HSE06": -2.2, "DD-PBE0": -2.3, "HISS": -3.0, "HSE06, relaxed": -2.2}, "range_in_decades": 1.2, "H's_rate_over_D's": 1.1}, "250 °C": {"prefactor_THz": 6.6, "log10_of_the_rate_per_second": {"r²SCAN": 2.4, "HSE06": 2.1, "DD-PBE0": 2.1, "HISS": 1.6, "HSE06, relaxed": 2.2}, "range_in_decades": 0.9, "H's_rate_over_D's": 1.2}, "400 °C": {"prefactor_THz": 7.1, "log10_of_the_rate_per_second": {"r²SCAN": 4.8, "HSE06": 4.6, "DD-PBE0": 4.5, "HISS": 4.1, "HSE06, relaxed": 4.6}, "range_in_decades": 0.7, "H's_rate_over_D's": 1.2}}}]}], "note_on_the_runs": "A run of rough relaxations has up to four, with the time of all and the steps of the longest.", "run_times": ["rough r²SCAN relaxations of a search, in our DFT code, 9 runs (156 atoms): 103 to 492 s each on 8 vCPUs (AMD EPYC).", "rough r²SCAN bands, with their saddles and descents, in our DFT code, 31 runs (156 atoms): 235 to 2,477 s each on 8 vCPUs (AMD EPYC).", "r²SCAN saddle search and single point, in our DFT code, 4 runs (156 atoms): 224 to 403 s each on 8 vCPUs (AMD EPYC).", "single points in HSE06, DD-PBE0, HISS, with the search for lower states, in our DFT code, 6 runs (156 atoms): 35 to 61 s each on one H200.", "HSE06 saddle search and single point, in our DFT code, 3 runs (156 atoms): 24 to 38 s each on one H200.", "r²SCAN relaxation and single point, in our DFT code, 3 runs (156 atoms): 176 to 252 s each on 8 vCPUs (AMD EPYC).", "HSE06 relaxation and single point, in our DFT code, 3 runs (156 atoms): 26 to 29 s each on one H200.", "the whole cell's rough r²SCAN force constants, by finite differences, in our DFT code, 4 runs (156 atoms): 135 to 168 s each on one H200."]}